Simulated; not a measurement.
{"property": "cleavage with guests", "host": "Ir", "host_structure": "fcc", "plane": "(1 1 1)", "guest": "Ni on Ir sites", "coverage": "3.91 per nm², which is 1 in 4 of the plane's own cells", "series": ["The cleavage of fcc Ir on (1 1 1), with guests on Ir sites, 1 in 4 cells", "The cleavage of fcc Ir on (1 1 1), with Ni on Ir sites"], "definition": "The guests lie in an ordered sheet at the cut. The work of separation is the energy to part the crystal at a cut, per unit area, and so is the sum of the two new faces' energies. The rigid one moves the two sides apart with no atom relaxed, and the traction is its slope with the opening. The relaxed work's change for each guest is the guest's energy on the new face less that in the crystal, which is the segregation energy in Rice and Wang's theory of embrittlement. A negative one weakens the crystal. The number of guests is fixed, as in a fast fracture, and every cell is neutral. The relaxed work takes them from their lowest form in the crystal to their lowest on a face, and the rigid one parts the crystal as it has relaxed around them. The rigid values are those of one cut. The cut one layer further along, or one that leaves the guests on the other half, can be weaker. Other defects of the same atoms in the crystal, such as an interstitial guest beside a vacancy, weren't searched, and may be lower. The z axis is the plane's normal, so a slab's upper face is (1 1 1).", "method": "r²SCAN in VASP 6.6.1 (a patched build), on 28 sites that are 15.5 Å thick, in a cell of 5.44 × 5.44 Å at 60°, with about 12.5 Å of vacuum once they're apart. The learned potential PET-MAD ranked the plane's cuts, of which r²SCAN's lowest was taken, and searched the clean faces for a reconstruction in this cell. It then relaxed the guest from the faces' outermost Ir sites, and from each sort of Ir site in the crystal, in 22 relaxations. r²SCAN relaxed the lowest forms, and every value and structure here is DFT's. In the crystal the plane's lattice and the cell's lean were held, and its height relaxed on the coarser mesh, so the traction at no opening isn't quite zero. Moments were tried with the guest in the crystal and on a face. In the guest's relaxations, the host's own atoms were given moments only on a face whose clean form has some. Proposed forms in which a layer peels off, or a whole dense plane of a clean face slides onto other sites, were left out, since in a metastable crystal they begin another phase. The slab's middle, with 4 of its atoms, was held as in the crystal. The rest was relaxed on 25 k-points, and the energy is on 75 k-points, with Methfessel–Paxton smearing of 0.16 eV and, where its faces differ, a dipole correction. A relaxation had that only if the slab has a gap and its two vacuum levels differ by over 1 eV. The closed cell has the same points in the plane, and its cut was opened by lengthening its third vector, with fewer points along that as it opens, which can move the curve's tail by up to 3% of the work. All values are from plane waves to 600 eV and the PAW datasets Ir_sv_GW and Ni_sv_GW. Stresses were corrected for the basis's Pulay stress. Moments, parallel on each face, were tried on any d elements among the atoms that lose bonds. A magnetic state is given if it's over 4 meV lower, so where moments are just setting in, a traction can be too high by a few per cent of the peak. PBEsol, RPBE and r²SCAN+rVV10 repeated the key energies, and the traction at r²SCAN's peak, as single points on its structures, strained to their own lattices, but for r²SCAN+rVV10, which is on r²SCAN's. The other functionals had the starting moments of r²SCAN's magnetic states, and tried no others. Bader's charges are from critic2. Neighbours are listed out to 3.32 Å, or to 1.22 times the nearest one's distance if that is more, and gaps are those on the k-mesh. There is no spin–orbit coupling, zero-point motion or temperature.", "known_errors": "On the cases calculated so far, the main method missed its check against published measurements, most of them taken from abstracts or at second hand: against solutes' measured enthalpies of segregation to elements' surfaces, the sign was right in 63 of 69. The size was off by 85% (0.33 eV) at the median of 30, and typically 1.7 times the measured one, and the order was right in 87% of the pairs whose measurements differ by over 30%. In a few tests, a finer k-mesh, a thicker slab or single points in a second code, our DFT code, moved a guest's change in the relaxed work by about 0.01 eV, or under 1% of its cell's work. A harder search of 9 random cases moved none by over 0.01 eV. Those forms are included, but a face, or a guest on a site, may have a lower one too. The changes in the rigid work and the traction depend far more on the guest's form, and on how it lies to the cut: with N in AlN, two equally low forms give the first as 0.0 and −1.0 eV. ", "doubts": ["Some of these results are doubtful; see the notes after them."], "change_in_the_relaxed_work_eV_per_guest": {"r2SCAN": 0.04, "PBEsol": -0.04, "RPBE": -0.03, "r2SCAN+rVV10": -0.01}, "agreement_on_that_change": "The methods disagree on the sign. The methods span 0.08 eV, or 267% of their mean size.", "change_in_the_relaxed_work_percent": {"r2SCAN": 0.5, "PBEsol": -0.5, "RPBE": -0.4, "r2SCAN+rVV10": -0.1}, "change_in_the_rigid_work_eV_per_guest": {"r2SCAN": 0.05, "PBEsol": -0.02, "RPBE": -0.01, "r2SCAN+rVV10": 0.0}, "change_in_the_peak_traction_percent": {"r2SCAN": -2.3, "PBEsol": -3.6, "RPBE": -3.7, "r2SCAN+rVV10": -2.3}, "agreement_on_the_traction's_change": "The methods agree on the sign. They span 1.4 percentage points, or 47% of their mean size.", "relaxed_work_of_separation_J_per_m2": {"with_guests": {"r2SCAN": 5.07, "PBEsol": 5.3, "RPBE": 4.13, "r2SCAN+rVV10": 5.89}, "clean": {"r2SCAN": 5.04, "PBEsol": 5.33, "RPBE": 4.15, "r2SCAN+rVV10": 5.9}}, "peak_traction_GPa": {"with_guests": {"r2SCAN": 41.5, "PBEsol": 43.1, "RPBE": 35.9, "r2SCAN+rVV10": 44.0}, "clean": {"r2SCAN": 42.5, "PBEsol": 44.7, "RPBE": 37.3, "r2SCAN+rVV10": 45.1}}, "cut": {"bonds_broken_in_the_cell": "12 Ir–Ir of 2.72 Å", "outermost_atoms": "4 Ir on both faces", "gap_between_its_atomic_planes_ang": 2.22}, "perfect_crystal_r2SCAN": {"space_group": "Fm-3m (225)", "conventional_cell_to_which_the_indices_refer": {"a_ang": 3.843}, "atoms": [{"element": "Ir", "neighbours_ang": "12 Ir at 2.718", "bader_charge_e": 0.0}]}, "guest_in_the_crystal_r2SCAN": {"distance_from_the_cut's_middle_ang": 1.1, "neighbours_ang": "6 Ir at 2.696, 6 Ir at 2.718", "bader_charge_e": 0.46, "moment_muB": 1.07, "expansion_along_the_normal_on_the_coarser_mesh_ang": -0.03, "that_on_the_finer_mesh_estimated_from_its_remaining_stress_ang": -0.05, "starts_on_the_coarser_mesh": [{"start": "one of the search's", "energy_eV": 0.16, "distance_from_the_cut's_middle_ang": 1.1, "neighbours_ang": "6 Ir at 2.694, 6 Ir at 2.718"}, {"start": "a trial of moments", "ended": "as the one given"}], "structure": {"cell_ang": [[5.435, 0.0, 0.0], [2.718, 4.707, 0.0], [-2.718, -1.569, 15.505]], "atoms_ang": ["Ir 1.359 0.785 1.084", "Ir 2.719 1.570 3.313", "Ir 4.077 2.354 5.531", "Ir 5.437 3.139 7.758", "Ir 6.794 3.923 9.981", "Ir 8.155 4.708 12.203", "Ir 2.720 3.137 1.087", "Ir 4.077 3.921 3.313", "Ir 5.437 4.707 5.532", "Ir 6.794 5.491 7.758", "Ir 8.154 6.276 9.977", "Ir 9.512 7.059 12.203", "Ir 10.871 7.845 14.397", "Ir 4.077 0.787 1.087", "Ir 5.434 1.570 3.313", "Ir 6.794 2.355 5.532", "Ir 8.152 3.139 7.758", "Ir 9.512 3.924 9.977", "Ir 10.869 4.708 12.203", "Ir 12.230 5.492 14.397", "Ir 5.433 3.137 1.087", "Ir 6.794 3.923 3.309", "Ir 8.152 4.707 5.532", "Ir 9.512 5.492 7.759", "Ir 10.870 6.276 9.977", "Ir 12.230 7.061 12.205", "Ir 13.589 7.845 14.397", "Ni 9.512 5.492 14.397"]}}, "guest_on_a_face_r2SCAN": {"face": "upper", "height_over_the_host's_outermost_atom_ang": 0.02, "neighbours_ang": "3 Ir at 2.674, 6 Ir at 2.718", "bader_charge_e": 0.4, "moment_muB": 1.0, "work_function_eV": {"upper_face": 5.35, "lower_face": 5.53}, "moment_muB_per_cell": 2.47, "starts_on_the_coarser_mesh": [{"start": "one of the search's", "energy_eV": 0.08, "face": "upper", "height_over_the_host's_outermost_atom_ang": -0.02, "neighbours_ang": "3 Ir at 2.639, 6 Ir at 2.718"}, {"start": "a trial of moments", "ended": "as the one given"}], "structure": {"cell_ang": [[5.435, 0.0, 0.0], [2.718, 4.707, 0.0], [0.0, 0.0, 25.8]], "atoms_ang": ["Ir 1.359 0.784 6.302", "Ir 2.718 1.569 8.463", "Ir 4.077 2.353 10.680", "Ir 5.436 3.138 12.907", "Ir 6.795 3.922 15.119", "Ir 8.161 4.711 17.345", "Ir 2.719 3.137 6.303", "Ir 4.077 3.922 8.463", "Ir 5.435 4.707 10.674", "Ir 6.795 5.491 12.907", "Ir 8.155 6.275 15.138", "Ir 9.513 7.052 17.345", "Ir 10.870 7.846 19.493", "Ir 4.077 0.785 6.303", "Ir 5.436 1.569 8.463", "Ir 6.795 2.352 10.674", "Ir 8.154 3.138 12.907", "Ir 9.513 3.923 15.138", "Ir 10.864 4.711 17.345", "Ir 12.230 5.489 19.493", "Ir 5.435 3.137 6.303", "Ir 6.795 3.922 8.463", "Ir 8.154 4.707 10.674", "Ir 9.513 5.491 12.907", "Ir 10.870 6.275 15.138", "Ir 12.230 7.060 17.356", "Ir 13.591 7.846 19.493", "Ni 9.513 5.491 19.516"]}}, "clean_slab_r2SCAN": {"work_function_eV": 5.52, "largest_move_from_the_crystal's_sites_ang": 0.06}, "rigid_opening_with_guests_r2SCAN": {"columns": ["opening_ang", "energy_J_per_m2", "traction_GPa", "largest_moment_muB"], "rows": ["0 | 0.0 | 1.02 | 1.07", "0.25 | 0.547 | 35.8 | 1.1", "0.45 | 1.343 | 41.5 | 1.1", "0.65 | 2.148 | 38.4 | 1.09", "0.9 | 3.009 | 30.3 | 1.07", "1.4 | 4.132 | 15.8 | 1.05", "2.2 | 4.853 | 4.7 | 1.02", "apart | 5.149 | – | 1.0"]}, "rigid_opening_clean_r2SCAN": {"columns": ["opening_ang", "energy_J_per_m2", "traction_GPa"], "rows": ["0 | 0.0 | 0.13", "0.25 | 0.559 | 36.9", "0.45 | 1.374 | 42.5", "0.65 | 2.193 | 38.8", "0.9 | 3.059 | 30.3", "1.4 | 4.162 | 15.0", "2.2 | 4.844 | 4.21", "apart | 5.117 | –"]}, "notes_on_the_results": {"doubts": ["From either of two starts, a single point for PBEsol's value kept under half the moments of the state that it repeats, so it may be another magnetic state's.", "From either of two starts, a single point for RPBE's value kept under half the moments of the state that it repeats, so it may be another magnetic state's.", "r²SCAN gave the host's atoms at the faces moments of up to 0.36 μB, though the crystal isn't a magnet. It tends to overstate metals' magnetism."]}, "run_times": ["r²SCAN relaxation of the crystal, in VASP (1 atoms): 229 s on 16 vCPUs (AMD EPYC).", "a search of cuts and their faces on the learned potential PET-MAD (7 atoms): 72 s on 16 vCPUs (Intel Xeon).", "r²SCAN relaxation of a slab, in VASP (7 atoms): 129 s on 16 vCPUs (AMD EPYC).", "r²SCAN trial of moments, in VASP (7 atoms): 237 s on 16 vCPUs (Intel Xeon).", "r²SCAN relaxation of a slab, from a shake, in VASP (7 atoms): 463 s on 16 vCPUs (Intel Xeon).", "a search of faces in a wider cell on the learned potential PET-MAD (28 atoms): 228 s on 16 vCPUs (AMD EPYC).", "r²SCAN relaxation of a slab, in VASP, 3 runs (28 atoms): 318 to 10,929 s each on 32 vCPUs (AMD EPYC).", "r²SCAN trial of moments, in VASP (28 atoms): 802 s on 32 vCPUs (AMD EPYC).", "r²SCAN relaxation of a slab, from a shake, in VASP (28 atoms): 2,228 s on 32 vCPUs (AMD EPYC).", "a search of a guest's sites on the learned potential PET-MAD (28 atoms): 81 s on 16 vCPUs (AMD EPYC).", "r²SCAN single point of the closed cell, in VASP, 3 runs (28 atoms): 291 to 3,227 s each on 32 vCPUs (AMD EPYC, Intel Xeon).", "r²SCAN single point of a slab, in VASP, 4 runs (28 atoms): 867 to 6,449 s each on 32 vCPUs (AMD EPYC, Intel Xeon).", "r²SCAN single point of a partly opened cut, in VASP, 12 runs (28 atoms): 610 to 5,557 s each on 32 vCPUs (AMD EPYC, Intel Xeon).", "PBEsol relaxation of the crystal, in VASP (1 atoms): 30 s on 16 vCPUs (AMD EPYC).", "PBEsol single point of the closed cell, in VASP, 3 runs (28 atoms): 295 to 3,280 s each on 32 vCPUs (AMD EPYC, Intel Xeon).", "PBEsol single point of a slab, in VASP, 6 runs (28 atoms): 320 to 22,009 s each on 32 vCPUs (AMD EPYC, Intel Xeon).", "PBEsol single point of a partly opened cut, in VASP, 3 runs (28 atoms): 283 to 3,670 s each on 32 vCPUs (AMD EPYC, Intel Xeon).", "RPBE relaxation of the crystal, in VASP (1 atoms): 33 s on 16 vCPUs (AMD EPYC).", "RPBE single point of the closed cell, in VASP, 3 runs (28 atoms): 279 to 3,601 s each on 32 vCPUs (AMD EPYC, Intel Xeon).", "RPBE single point of a slab, in VASP, 6 runs (28 atoms): 313 to 7,552 s each on 32 vCPUs (AMD EPYC, Intel Xeon).", "RPBE single point of a partly opened cut, in VASP, 3 runs (28 atoms): 412 to 6,626 s each on 32 vCPUs (AMD EPYC).", "r²SCAN+rVV10 single point of the closed cell, in VASP, 2 runs (28 atoms): 389 to 2,835 s each on 32 vCPUs (AMD EPYC, Intel Xeon).", "r²SCAN+rVV10 single point of a slab, in VASP, 4 runs (28 atoms): 949 to 13,592 s each on 32 vCPUs (AMD EPYC, Intel Xeon).", "r²SCAN+rVV10 single point of a partly opened cut, in VASP, 2 runs (28 atoms): 936 to 5,847 s each on 32 vCPUs (AMD EPYC, Intel Xeon).", "r²SCAN relaxation of the crystal with its guest, in VASP, 2 runs (28 atoms): 1,549 to 2,976 s each on 32 vCPUs (AMD EPYC)."]}